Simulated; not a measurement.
{"material": "Ia-3d Y₃Al₅O₁₂(110) on Pbca ZnSb(010)", "family": "junctions of semiconductors and insulators", "design": {"substrate": "ZnSb", "film": "Y3Al5O12", "fit": 1}, "method": "One abrupt interface between two stoichiometric slabs in vacuum, at 0 K, with the film strained to the substrate. Indices are on the axes of each space group's standard setting. Each crystal was relaxed beforehand in r²SCAN+rVV10 in VASP. The learned potential PET-MAD ranked its faces and endings, and with D3 chose the arrangement, and but for magnetic metals and some other magnets set the film's thinning and inner displacements and each slab's far face, which DFT holds as they are. r²SCAN+rVV10 in our DFT code (PAW, 480 eV, dipole correction) relaxed up to 6 Å on each side of the interface, and the same atoms of each slab alone, for up to three pairs of endings. The values are those of the pair with the highest work of separation less the cost of its two cuts, which is the potential's less what the bare slabs gain in DFT. That pair's bare film is then compared, by its shape, with a table, made once beforehand, of the substrates that this library's calculations relaxed for the same cut of its face. Here the most like of them lies clearly above the lowest in a cell that tiles this one, of those with no more paired anions. So the film is also started from that lowest slab, strained to fit, and relaxed and run in the same way as the search's. It ends 0.23 J/m² lower, so the work of separation, the film's bare levels and the dipole are that film's. The field that carries the film's band edges to the interface in the joined cell is still fitted with the search's own film. Band edges are those of the unstrained bulk crystals in HSE06, plus any spin–orbit shift, lined up by the atoms' potentials in each slab's middle, and followed to the interface along any field there. The spin–orbit shifts of ZnSb and Y₃Al₅O₁₂ are from r²SCAN in VASP.", "check_against_measurements": {"summary": "The valence offsets were compared with published measurements on 103 pairs, whatever face was measured, and the conduction offsets on 40, many of them derived from measured gaps. They were 0.91 and 0.93 eV off (root mean square). Half of the valence offsets were within 0.38 eV, but 19 missed by over 1 eV, and the worst by 3.9 eV. Sorted afterwards, those with a face that is said to be made neutral by a partly filled plane, or with a warning of a field, did no better than predicting no change, and those with a gap of over 6 eV were about 1.2 eV off. The work and the dipole are unchecked. About a fifth of the library was added after this comparison: most of its magnets, ordered alloys and semimetals, every crystal of over 24 atoms, and those with Pr, Nd or a noble gas.", "properties": {"valence offset": {"bar": "missed, with a mean error in a change of 0.92 eV, against a bar of 0.35 and 1.76 for predicting no change", "least_change_taken_as_resolved": "0.95 eV"}, "conduction offset": {"bar": "missed, with a mean error in a change of 0.70 eV, against a bar of 0.35 and 1.42 for predicting no change", "least_change_taken_as_resolved": "0.95 eV"}}}, "warnings": ["Only those faces of Y₃Al₅O₁₂ that have small cells were tried, so it may have one of lower energy.", "Nothing tests how far the two crystals would react in time, or whether this interface could be grown. Other faces, endings or oxygen contents can give very different values."], "caution": "Some of these results are doubtful; see the notes after them.", "substrate": {"formula": "ZnSb", "space_group": "Pbca", "lattice_lengths_A": [6.194, 7.691, 8.097], "face": "(010)", "cells_in_the_ending": 1, "outer_planes_before_relaxing": "Zn₂Sb₂, Zn₂Sb₂ at 1.5 Å", "on_the_relaxed_bare_face": "each element's outermost atom lies at a depth of 0.0 Å for Sb and 0.9 Å for Zn", "hse06_gap_eV": 0.57, "r2scan_rvv10_gap_without_spin_orbit_coupling_eV": 0.43, "spin_orbit_coupling_included": true, "bare_ionisation_energy_eV": 4.56, "bare_electron_affinity_eV": 3.99}, "film": {"formula": "Y3Al5O12", "space_group": "Ia-3d", "lattice_lengths_A": [11.98, 11.98, 11.98], "face": "(110)", "cells_in_the_ending": 1, "outer_planes_before_relaxing": "O, YAl at 0.4 Å, O₃ at 1.0 Å, Y₂Al₂O₄ at 1.6 Å (the cut goes through a plane of O₄, and leaves it partly filled, with O)", "on_the_relaxed_bare_face": "each element's outermost atom lies at a depth of 0.0 Å for O, 0.6 Å for Y and 0.7 Å for Al", "note": "The lattice lengths are the unstrained crystal's, and the bare levels the strained film's.", "hse06_gap_eV": 6.25, "r2scan_rvv10_gap_without_spin_orbit_coupling_eV": 5.06, "spin_orbit_coupling_included": true, "bare_ionisation_energy_eV": 7.39, "bare_electron_affinity_eV": 1.14}, "fit": "1 cell of Y₃Al₅O₁₂(110) on 2 of ZnSb(010), with [1-11] along [10-1], in 100.3 Å² and 296 atoms; the film is strained by +3.4% and −4.4% in the plane and +0.5% along its normal", "values": {"valence_offset_eV": -3.53, "conduction_offset_eV": 2.14, "work_of_separation_J_per_m2": 0.91, "shortest_distance_across_A": 1.88, "interface_dipole_eV": -0.7, "alignment": "straddling (type I), with the lower conduction edge in ZnSb and the higher valence edge in ZnSb"}, "standard_errors": {}, "definitions": {"valence_offset_eV": "The film's valence edge less the substrate's.", "conduction_offset_eV": "The film's conduction edge less the substrate's.", "work_of_separation_J_per_m2": "The energy to part the interface into two relaxed slabs, with the film still strained.", "shortest_distance_across_A": "The shortest distance between an atom of the substrate and one of the film.", "interface_dipole_eV": "How far joining raises the film's levels against the substrate's, from where a common vacuum level puts them."}, "search": ["the learned potential PET-MAD, with D3's dispersion, relaxed 32 placings, and has a work of separation of 1.18 J/m² for this one, against its own bare slabs", "ZnSb ends, before relaxing and in one cell of its face, in Zn₂Sb₂, Zn₂Sb₂ at 1.5 Å", "Y₃Al₅O₁₂ ends, before relaxing and in one cell of its face, in O, YAl at 0.4 Å, O₃ at 1.0 Å, Y₂Al₂O₄ at 1.6 Å (the cut goes through a plane of O₄, and leaves it partly filled, with O)"], "other_endings": [], "bonding": "shortest distance across 1.88 Å (O–Zn, the film's atom first); contacts within 1.17 times their covalent radii and 0.7 Å of both atoms' shortest: O–Zn 3.0 per nm² at 1.88–2.04 Å, Al–Sb 3.0 per nm² at 2.74–2.97 Å, Y–Sb 3.0 per nm² at 3.10–3.23 Å, Y–Zn 1.0 per nm² at 3.33 Å", "structure": {"cell_A": [[6.194, 8.097, 0.0], [-6.194, 8.097, 0.0], [0.0, 0.0, 57.6]], "symbols": "Zn Zn Sb Sb Sb Sb Zn Zn Zn Zn Sb Sb Sb Sb Zn Zn Zn Zn Sb Sb Sb Sb Zn Zn Zn Zn Sb Sb Sb Sb Zn Zn Zn Zn Sb Sb Sb Sb Zn Zn Zn Zn Sb Sb Sb Sb Zn Zn Zn Zn Sb Sb Sb Sb Zn Zn Zn Zn Sb Sb Sb Sb Zn Zn Zn Zn Sb Sb Sb Sb Zn Zn Zn Zn Sb Sb Sb Sb Zn Zn Zn Zn Sb Sb Sb Sb Zn Zn Zn Zn Sb Sb Sb Sb Zn Zn O Y Al O O O Y Y Al Al O O O O O O O O Al Al Al Al O O O O O O O O Y Y Al Al O O O O Y Y Al Al O O O O Y Y Al Al O O O O O O O O Al Al Al Al O O O O O O O O Y Y Al Al O O O O Y Y Al Al O O O O Y Y Al Al O O O O O O O O Al Al Al Al O O O O O O O O Y Y Al Al O O O O Y Y Al Al O O O O Y Y Al Al O O O O O O O O Al Al Al Al O O O O O O O O Y Y Al Al O O O O Y Y Al Al O O O O Y Y Al Al O O O O O O O O Al Al Al Al O O O O O O O O Y Y Al Al O O O Y Al O", "substrate_atoms": 96, "positions_from_the_learned_potential_A": [[2.54, 7.17, 7.78], [-0.56, 13.08, 7.77], [-5.34, 8.95, 6.82], [-2.24, 11.29, 6.82], [5.23, 7.44, 8.39], [2.13, 4.7, 8.39], [-3.01, 9.48, 8.57], [0.09, 2.67, 8.57], [0.2, 7.08, 10.76], [3.3, 5.07, 10.76], [-4.01, 8.98, 10.97], [-0.92, 11.26, 10.97], [3.98, 7.21, 12.22], [0.88, 4.93, 12.22], [-0.24, 9.12, 12.39], [-3.34, 11.12, 12.39], [2.86, 7.07, 14.62], [-0.24, 13.17, 14.62], [-5.31, 8.98, 14.79], [-2.22, 11.26, 14.79], [5.31, 7.21, 16.07], [2.22, 4.93, 16.07], [-2.86, 9.12, 16.23], [0.24, 3.02, 16.23], [0.24, 7.07, 18.46], [3.34, 5.07, 18.46], [-3.98, 8.98, 18.63], [-0.88, 11.26, 18.63], [3.98, 7.21, 19.91], [0.88, 4.93, 19.91], [-0.24, 9.12, 20.08], [-3.34, 11.12, 20.08], [2.86, 7.07, 22.31], [-0.24, 13.17, 22.31], [-5.31, 8.98, 22.48], [-2.22, 11.26, 22.48], [5.25, 7.24, 23.71], [2.14, 4.93, 23.73], [-2.92, 9.14, 23.98], [0.13, 2.98, 24.04], [0.63, 6.57, 26.09], [3.23, 5.24, 26.11], [-4.07, 8.66, 26.3], [-0.91, 11.28, 26.2], [4.08, 7.09, 27.77], [0.95, 4.54, 27.73], [-0.46, 8.73, 26.22], [-3.43, 10.99, 26.98], [-3.65, 7.17, 7.78], [-0.56, 4.98, 7.77], [0.86, 8.95, 6.82], [-2.24, 3.2, 6.82], [-0.96, 7.44, 8.39], [2.13, 12.8, 8.39], [3.18, 9.48, 8.57], [0.09, 10.77, 8.57], [0.2, 15.18, 10.76], [-2.9, 5.07, 10.76], [2.18, 8.98, 10.97], [-0.92, 3.17, 10.97], [-2.22, 7.21, 12.22], [0.88, 13.03, 12.22], [-0.24, 1.02, 12.39], [2.86, 11.12, 12.39], [-3.34, 7.07, 14.62], [-0.24, 5.07, 14.62], [0.88, 8.98, 14.79], [-2.22, 3.16, 14.79], [-0.88, 7.21, 16.07], [2.22, 13.03, 16.07], [3.34, 9.12, 16.23], [0.24, 11.12, 16.23], [0.24, 15.17, 18.46], [-2.86, 5.07, 18.46], [2.22, 8.98, 18.63], [-0.88, 3.16, 18.63], [-2.22, 7.21, 19.91], [0.88, 13.03, 19.91], [-0.24, 1.02, 20.08], [2.86, 11.12, 20.08], [-3.34, 7.07, 22.31], [-0.24, 5.07, 22.31], [0.88, 8.98, 22.48], [-2.22, 3.16, 22.48], [-0.88, 7.25, 23.78], [2.2, 13.02, 23.72], [3.3, 9.14, 24.01], [0.22, 11.14, 23.83], [-0.01, 15.27, 26.14], [-2.75, 4.87, 26.03], [2.26, 8.93, 26.5], [-0.97, 2.87, 26.51], [-2.09, 7.03, 27.46], [0.83, 13.11, 27.35], [5.32, 8.93, 29.82], [2.87, 11.51, 28.02], [4.26, 6.04, 50.78], [2.05, 12.87, 50.35], [-1.09, 12.93, 49.97], [-0.27, 11.5, 50.68], [0.03, 16.1, 49.94], [4.44, 10.09, 50.02], [3.93, 7.93, 49.85], [0.42, 1.92, 49.56], [-2.59, 8.22, 49.34], [0.3, 10.18, 49.62], [0.66, 8.48, 49.76], [-3.05, 9.8, 49.69], [-2.4, 4.58, 49.26], [0.41, 13.49, 49.15], [-3.7, 6.91, 49.35], [1.82, 11.05, 49.14], [1.75, 3.52, 48.59], [2.35, 6.76, 48.61], [0.64, 7.27, 48.43], [3.69, 10.96, 48.57], [0.6, 15.2, 48.48], [-2.74, 11.03, 48.41], [-0.74, 10.47, 48.17], [-1.35, 7.75, 48.25], [4.98, 7.2, 47.81], [-0.72, 2.83, 47.76], [3.29, 9.41, 47.61], [-5.14, 8.74, 47.65], [-0.03, 5.66, 47.58], [-1.98, 12.67, 48.26], [-2.48, 5.95, 47.49], [0.75, 12.04, 47.33], [3.58, 6.14, 47.59], [0.55, 4.01, 47.46], [1.28, 14.25, 46.91], [2.99, 11.97, 46.89], [-2.92, 10.39, 46.71], [0.88, 7.91, 46.72], [5.18, 9.06, 46.38], [-0.99, 9.11, 46.3], [-4.09, 9.09, 46.3], [2.14, 9.1, 46.34], [-2.89, 7.89, 45.88], [0.94, 10.3, 45.84], [1.15, 3.96, 45.76], [3.11, 6.06, 45.87], [-2.59, 12.13, 45.24], [0.51, 6.05, 45.33], [-2.54, 3.99, 45.27], [0.57, 14.18, 45.31], [-0.14, 12.57, 45.29], [-1.87, 5.6, 45.26], [3.27, 8.71, 45.05], [0.93, 1.35, 45.05], [-1.28, 2.84, 44.88], [5.48, 7.22, 44.88], [-0.7, 7.71, 44.36], [-1.29, 10.44, 44.36], [0.55, 11.1, 44.21], [3.65, 7.05, 44.21], [-2.54, 7.05, 44.21], [0.55, 3.0, 44.21], [-4.39, 6.39, 44.06], [2.4, 11.76, 44.06], [2.39, 3.17, 43.54], [1.82, 6.88, 43.54], [4.03, 5.4, 43.37], [0.18, 4.66, 43.37], [1.2, 9.65, 43.21], [-3.19, 8.51, 43.21], [3.65, 10.09, 43.13], [-5.64, 8.07, 43.13], [-2.53, 10.12, 43.15], [0.54, 8.04, 43.15], [-0.07, 2.08, 42.67], [4.28, 7.97, 42.67], [-2.18, 6.26, 42.52], [0.19, 11.9, 42.52], [2.1, 5.03, 42.08], [2.1, 13.13, 42.08], [-0.99, 5.03, 42.09], [-1.0, 13.13, 42.09], [-2.18, 3.8, 41.64], [0.19, 14.35, 41.64], [-0.06, 7.98, 41.5], [-1.93, 10.18, 41.5], [-2.55, 8.06, 41.03], [0.56, 10.09, 41.03], [3.66, 8.04, 41.02], [0.55, 2.02, 41.02], [-4.99, 8.5, 40.96], [3.0, 9.65, 40.96], [-2.15, 12.75, 40.79], [0.16, 5.4, 40.79], [2.38, 6.88, 40.63], [1.82, 3.18, 40.63], [1.8, 11.77, 40.11], [-3.79, 6.39, 40.11], [0.55, 15.15, 39.95], [-2.54, 11.1, 39.95], [0.55, 7.05, 39.95], [3.65, 11.1, 39.95], [-0.7, 2.34, 39.8], [4.9, 7.72, 39.8], [-1.28, 7.23, 39.28], [-0.71, 10.93, 39.28], [-2.93, 9.45, 39.12], [0.94, 8.71, 39.12], [-0.09, 13.7, 38.94], [-1.9, 4.46, 38.94], [3.66, 6.04, 38.88], [0.55, 4.02, 38.88], [-2.55, 6.07, 38.89], [0.56, 12.08, 38.89], [1.17, 6.13, 38.41], [-3.16, 12.03, 38.41], [3.29, 10.3, 38.27], [-5.28, 7.85, 38.27], [-0.99, 9.08, 37.83], [5.2, 9.08, 37.82], [2.09, 9.08, 37.82], [-4.08, 9.08, 37.82], [3.28, 7.85, 37.38], [0.92, 2.21, 37.39], [1.18, 12.02, 37.24], [-3.17, 6.13, 37.24], [-2.54, 4.02, 36.77], [0.55, 14.14, 36.77], [-2.55, 12.08, 36.76], [0.56, 6.07, 36.76], [-0.09, 4.46, 36.7], [-1.9, 13.7, 36.7], [-2.92, 8.71, 36.54], [0.93, 9.45, 36.54], [-1.28, 10.93, 36.37], [-0.71, 7.22, 36.37], [5.5, 7.71, 35.85], [-1.29, 2.35, 35.85], [0.55, 3.0, 35.7], [-2.54, 7.05, 35.7], [3.65, 7.05, 35.7], [0.55, 11.1, 35.7], [1.8, 6.39, 35.54], [2.4, 3.66, 35.54], [2.4, 11.26, 35.02], [-4.37, 6.88, 35.06], [-2.15, 5.41, 34.86], [0.17, 12.76, 34.91], [-4.97, 9.65, 34.67], [3.0, 8.5, 34.67], [-2.56, 10.08, 34.64], [0.56, 8.08, 34.61], [3.68, 10.11, 34.6], [-5.63, 8.04, 34.65], [-0.04, 10.2, 34.14], [-1.9, 8.01, 34.15], [3.99, 6.25, 34.03], [0.19, 3.8, 33.99], [2.1, 13.1, 33.58], [2.07, 5.04, 33.62], [-0.97, 13.16, 33.63], [-1.01, 5.03, 33.56], [-2.2, 11.94, 33.21], [0.19, 6.28, 33.16], [-0.1, 16.02, 33.04], [4.27, 10.12, 32.93], [3.7, 7.98, 32.5], [0.58, 1.92, 32.42], [-2.54, 8.07, 32.5], [0.56, 10.13, 32.48], [1.2, 8.49, 32.41], [-3.18, 9.7, 32.41], [-2.19, 4.6, 32.31], [0.18, 13.43, 32.34], [-3.78, 6.88, 32.25], [1.83, 11.24, 32.03], [1.84, 3.65, 31.47], [2.41, 6.32, 31.49], [0.58, 6.99, 31.41], [3.71, 11.06, 31.36], [0.62, 15.12, 31.44], [-2.52, 11.22, 31.6], [-0.78, 10.45, 31.36], [-1.38, 7.78, 31.22], [4.95, 6.97, 30.87], [-0.68, 2.85, 30.73], [3.44, 9.32, 30.5], [-5.41, 8.67, 30.68], [-0.24, 5.6, 30.6], [-1.97, 12.35, 30.27], [-2.59, 5.92, 30.46], [0.54, 12.24, 30.35], [3.68, 5.9, 30.32], [0.5, 4.09, 30.38], [1.41, 14.15, 30.1], [3.15, 11.97, 29.84], [0.91, 7.86, 29.8], [-0.82, 9.11, 29.55], [2.09, 9.07, 29.42], [0.95, 10.36, 29.18]], "relaxed_positions_A": [[2.54, 7.17, 7.78], [-0.56, 13.08, 7.77], [-5.34, 8.95, 6.82], [-2.24, 11.29, 6.82], [5.23, 7.44, 8.39], [2.13, 4.7, 8.39], [-3.01, 9.48, 8.57], [0.09, 2.67, 8.57], [0.2, 7.08, 10.76], [3.3, 5.07, 10.76], [-4.01, 8.98, 10.97], [-0.92, 11.26, 10.97], [3.98, 7.21, 12.22], [0.88, 4.93, 12.22], [-0.24, 9.12, 12.39], [-3.34, 11.12, 12.39], [2.86, 7.07, 14.62], [-0.24, 13.17, 14.62], [-5.31, 8.98, 14.79], [-2.22, 11.26, 14.79], [5.31, 7.21, 16.07], [2.22, 4.93, 16.07], [-2.86, 9.12, 16.23], [0.24, 3.02, 16.23], [0.24, 7.07, 18.46], [3.34, 5.07, 18.46], [-3.98, 8.98, 18.63], [-0.88, 11.26, 18.63], [3.98, 7.21, 19.91], [0.88, 4.93, 19.91], [-0.24, 9.12, 20.08], [-3.34, 11.12, 20.08], [2.86, 7.07, 22.31], [-0.24, 13.17, 22.31], [-5.31, 8.98, 22.48], [-2.22, 11.26, 22.48], [5.27, 7.23, 23.72], [2.16, 4.92, 23.72], [-2.89, 9.13, 24.0], [0.14, 2.97, 24.05], [0.61, 6.61, 26.18], [3.23, 5.25, 26.1], [-4.07, 8.68, 26.35], [-0.92, 11.31, 26.14], [4.05, 7.09, 27.78], [0.94, 4.55, 27.74], [-0.47, 8.78, 26.3], [-3.4, 11.01, 27.03], [-3.65, 7.17, 7.78], [-0.56, 4.98, 7.77], [0.86, 8.95, 6.82], [-2.24, 3.2, 6.82], [-0.96, 7.44, 8.39], [2.13, 12.8, 8.39], [3.18, 9.48, 8.57], [0.09, 10.77, 8.57], [0.2, 15.18, 10.76], [-2.9, 5.07, 10.76], [2.18, 8.98, 10.97], [-0.92, 3.17, 10.97], [-2.22, 7.21, 12.22], [0.88, 13.03, 12.22], [-0.24, 1.02, 12.39], [2.86, 11.12, 12.39], [-3.34, 7.07, 14.62], [-0.24, 5.07, 14.62], [0.88, 8.98, 14.79], [-2.22, 3.16, 14.79], [-0.88, 7.21, 16.07], [2.22, 13.03, 16.07], [3.34, 9.12, 16.23], [0.24, 11.12, 16.23], [0.24, 15.17, 18.46], [-2.86, 5.07, 18.46], [2.22, 8.98, 18.63], [-0.88, 3.16, 18.63], [-2.22, 7.21, 19.91], [0.88, 13.03, 19.91], [-0.24, 1.02, 20.08], [2.86, 11.12, 20.08], [-3.34, 7.07, 22.31], [-0.24, 5.07, 22.31], [0.88, 8.98, 22.48], [-2.22, 3.16, 22.48], [-0.85, 7.23, 23.8], [2.24, 13.04, 23.75], [3.34, 9.14, 24.0], [0.27, 11.16, 23.8], [0.03, 15.25, 26.16], [-2.8, 4.87, 26.12], [2.29, 8.98, 26.51], [-0.97, 2.88, 26.51], [-2.1, 7.06, 27.5], [0.78, 13.1, 27.39], [5.33, 8.94, 29.85], [2.76, 11.42, 28.06], [4.26, 6.04, 50.81], [2.05, 12.87, 50.38], [-1.09, 12.93, 50.0], [-0.27, 11.51, 50.71], [0.03, 16.11, 49.97], [4.44, 10.1, 50.05], [3.93, 7.93, 49.88], [0.43, 1.92, 49.59], [-2.59, 8.23, 49.37], [0.31, 10.18, 49.65], [0.66, 8.49, 49.79], [-3.05, 9.81, 49.72], [-2.4, 4.59, 49.29], [0.41, 13.49, 49.18], [-3.7, 6.91, 49.38], [1.82, 11.05, 49.17], [1.75, 3.53, 48.62], [2.35, 6.77, 48.64], [0.64, 7.27, 48.46], [3.7, 10.96, 48.6], [0.61, 15.2, 48.51], [-2.74, 11.03, 48.44], [-0.74, 10.47, 48.2], [-1.34, 7.76, 48.28], [4.98, 7.21, 47.84], [-0.72, 2.84, 47.79], [3.29, 9.42, 47.64], [-5.14, 8.74, 47.68], [-0.03, 5.67, 47.61], [-1.98, 12.68, 48.29], [-2.48, 5.96, 47.52], [0.75, 12.04, 47.36], [3.59, 6.14, 47.62], [0.55, 4.01, 47.49], [1.29, 14.26, 46.94], [3.0, 11.98, 46.92], [-2.92, 10.39, 46.74], [0.89, 7.91, 46.75], [5.19, 9.06, 46.41], [-0.99, 9.12, 46.33], [-4.09, 9.09, 46.33], [2.14, 9.1, 46.37], [-2.88, 7.89, 45.9], [0.95, 10.31, 45.87], [1.16, 3.97, 45.79], [3.12, 6.07, 45.9], [-2.58, 12.14, 45.27], [0.52, 6.06, 45.36], [-2.54, 3.99, 45.3], [0.57, 14.19, 45.34], [-0.14, 12.57, 45.31], [-1.87, 5.61, 45.29], [3.28, 8.71, 45.08], [0.93, 1.36, 45.08], [-1.27, 2.84, 44.91], [5.49, 7.23, 44.91], [-0.69, 7.71, 44.39], [-1.29, 10.45, 44.39], [0.56, 11.11, 44.24], [3.65, 7.06, 44.24], [-2.54, 7.06, 44.24], [0.56, 3.01, 44.24], [-4.39, 6.4, 44.09], [2.4, 11.76, 44.09], [2.39, 3.18, 43.57], [1.82, 6.89, 43.57], [4.03, 5.41, 43.4], [0.18, 4.66, 43.4], [1.2, 9.65, 43.24], [-3.18, 8.51, 43.24], [3.65, 10.09, 43.16], [-5.63, 8.07, 43.16], [-2.53, 10.12, 43.18], [0.55, 8.04, 43.18], [-0.07, 2.09, 42.7], [4.28, 7.98, 42.7], [-2.18, 6.26, 42.55], [0.19, 11.9, 42.55], [2.11, 5.03, 42.11], [2.1, 13.13, 42.11], [-0.98, 5.03, 42.12], [-1.0, 13.13, 42.11], [-2.17, 3.81, 41.67], [0.19, 14.36, 41.67], [-0.06, 7.98, 41.53], [-1.92, 10.18, 41.53], [-2.55, 8.07, 41.06], [0.56, 10.09, 41.06], [3.66, 8.04, 41.05], [0.55, 2.02, 41.05], [-4.99, 8.51, 40.99], [3.01, 9.65, 40.99], [-2.15, 12.76, 40.82], [0.17, 5.41, 40.82], [2.39, 6.88, 40.66], [1.82, 3.19, 40.66], [1.81, 11.77, 40.14], [-3.79, 6.39, 40.14], [0.56, 15.15, 39.98], [-2.54, 11.11, 39.98], [0.56, 7.06, 39.98], [3.65, 11.11, 39.98], [-0.69, 2.34, 39.83], [4.9, 7.72, 39.83], [-1.27, 7.23, 39.31], [-0.71, 10.93, 39.31], [-2.93, 9.45, 39.15], [0.94, 8.71, 39.15], [-0.09, 13.7, 38.97], [-1.89, 4.46, 38.97], [3.66, 6.04, 38.9], [0.55, 4.02, 38.91], [-2.55, 6.07, 38.92], [0.57, 12.09, 38.92], [1.17, 6.13, 38.44], [-3.16, 12.03, 38.44], [3.29, 10.31, 38.3], [-5.27, 7.85, 38.3], [-0.99, 9.08, 37.86], [5.2, 9.08, 37.85], [2.09, 9.08, 37.85], [-4.08, 9.08, 37.85], [3.29, 7.85, 37.41], [0.92, 2.21, 37.41], [1.18, 12.03, 37.27], [-3.16, 6.14, 37.27], [-2.54, 4.02, 36.8], [0.55, 14.14, 36.8], [-2.55, 12.09, 36.79], [0.57, 6.08, 36.79], [-0.09, 4.46, 36.73], [-1.9, 13.7, 36.73], [-2.92, 8.71, 36.56], [0.93, 9.45, 36.57], [-1.27, 10.94, 36.4], [-0.71, 7.23, 36.4], [5.5, 7.71, 35.88], [-1.29, 2.35, 35.88], [0.56, 3.01, 35.73], [-2.54, 7.06, 35.73], [3.65, 7.06, 35.73], [0.56, 11.11, 35.73], [1.81, 6.4, 35.57], [2.4, 3.67, 35.57], [2.4, 11.26, 35.04], [-4.36, 6.88, 35.08], [-2.15, 5.41, 34.89], [0.17, 12.77, 34.94], [-4.97, 9.65, 34.7], [3.01, 8.5, 34.7], [-2.56, 10.09, 34.67], [0.57, 8.09, 34.63], [3.68, 10.11, 34.62], [-5.63, 8.04, 34.67], [-0.04, 10.21, 34.17], [-1.9, 8.01, 34.18], [4.0, 6.26, 34.06], [0.19, 3.81, 34.02], [2.1, 13.1, 33.6], [2.07, 5.05, 33.65], [-0.97, 13.16, 33.66], [-1.0, 5.03, 33.59], [-2.2, 11.95, 33.23], [0.19, 6.28, 33.18], [-0.09, 16.02, 33.06], [4.27, 10.12, 32.95], [3.72, 7.98, 32.53], [0.59, 1.93, 32.45], [-2.54, 8.07, 32.54], [0.57, 10.14, 32.51], [1.2, 8.5, 32.43], [-3.17, 9.7, 32.42], [-2.18, 4.6, 32.33], [0.18, 13.43, 32.37], [-3.78, 6.88, 32.29], [1.84, 11.25, 32.05], [1.84, 3.65, 31.5], [2.41, 6.33, 31.52], [0.57, 6.99, 31.44], [3.7, 11.06, 31.39], [0.62, 15.12, 31.46], [-2.53, 11.23, 31.63], [-0.79, 10.46, 31.39], [-1.37, 7.77, 31.26], [4.96, 6.97, 30.88], [-0.68, 2.85, 30.75], [3.44, 9.32, 30.52], [-5.4, 8.68, 30.7], [-0.23, 5.6, 30.61], [-1.99, 12.34, 30.28], [-2.59, 5.91, 30.48], [0.53, 12.26, 30.37], [3.69, 5.91, 30.34], [0.5, 4.09, 30.4], [1.43, 14.16, 30.14], [3.15, 11.96, 29.85], [0.89, 7.85, 29.82], [-0.83, 9.11, 29.6], [2.08, 9.05, 29.47], [0.94, 10.34, 29.23]], "largest_force_eV_per_A": 0.045}, "notes_on_the_results": {"warnings": ["Y₃Al₅O₁₂'s bare levels, and so the dipole, are those of its partly filled plane, and may be far from a real surface's. So may the line-up, where the crystals hardly bond.", "The joined cell has rearranged, moving an atom of Zn in ZnSb by 2.2 Å, and another search could end elsewhere.", "The crystals have begun to react or mix, and the values include that. These atoms have lost at least half of their shortest bonds to their own crystal, and are bonded to the other: 1 Zn of ZnSb (from Sb to O).", "Alone, the slab of Y₃Al₅O₁₂ has rearranged, moving an atom of O by 2.7 Å. Its bare levels are that slab's, and the work is measured against it.", "The joined cell is the search's own, and wasn't started again from the lower bare film, so it may not be the lowest. A lower one would have a higher work, and could have another line-up and dipole.", "The comparison with measurements had each search's own bare slabs and joined cell, so it doesn't test a work that is found this way.", "The comparison with measurements had no search of the whole zone, and took every spin–orbit shift from r²SCAN, so it doesn't test how the edges of ZnSb are found here."]}, "run_times": ["structure search with the learned potential PET-MAD and D3 (296 atoms): 1,597 s on 16 vCPUs (Intel Xeon).", "r²SCAN+rVV10 potentials and edges of a bulk crystal in our DFT code, 2 runs (16 to 80 atoms): 7 to 13 s each on 16 vCPUs (AMD EPYC).", "HSE06 band edges of a bulk crystal in our DFT code (16 atoms): 23 s on 16 vCPUs (AMD EPYC).", "HSE06 band edges of a bulk crystal in our DFT code (80 atoms): 28 s on 60 vCPUs (AMD EPYC).", "r²SCAN+rVV10 relaxation of a slab in our DFT code, 3 runs (96 to 296 atoms): 77 to 1,034 s each on 16 vCPUs (AMD EPYC).", "r²SCAN+rVV10 single point of a slab in our DFT code, 3 runs (96 to 296 atoms): 81 to 497 s each on 16 vCPUs (AMD EPYC, Intel Xeon).", "r²SCAN+rVV10 relaxation of the film that starts from the table's slab in our DFT code (200 atoms): 748 s on 16 vCPUs (Intel Xeon).", "r²SCAN+rVV10 single point of the film that starts from the table's slab in our DFT code (200 atoms): 251 s on 16 vCPUs (Intel Xeon).", "HSE06 band edges of ZnSb, at listed points and over the zone, in our DFT code (16 atoms): 21 s on 16 vCPUs (AMD EPYC).", "HSE06 band edges of Y₃Al₅O₁₂, at listed points and over the zone, in our DFT code (80 atoms): 61 s on 16 vCPUs (AMD EPYC)."]}